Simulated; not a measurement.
{"series": "The cleavage of fcc crystals on (1 1 1), with Al on their sites, 1 in 4 cells", "what_changes": "the crystal", "about": "These values are gathered from the members' own records, and the series may have further members that aren't given here. A pair of members is compared in the methods that have both. The methods disagree on it if two put it in opposite orders, each by more than any stated margin, and it's otherwise too close to tell if one is within that margin. Signs are counted likewise. A percentage is null where the mean size is within the margin. Agreement between methods doesn't show that they're right.", "quantities": [{"quantity": "the change in the relaxed work of separation, in eV for each guest", "methods_and_checks": ["The work of separation is the energy to part the crystal at a cut, per unit area, and so is the sum of the two new faces' energies. The rigid one moves the two sides apart with no atom relaxed, and the traction is its slope with the opening. The relaxed work's change for each guest is the guest's energy on the new face less that in the crystal, which is the segregation energy in Rice and Wang's theory of embrittlement. A negative one weakens the crystal. The number of guests is fixed, as in a fast fracture, and every cell is neutral. r²SCAN relaxed a member in VASP 6.6.1 (a patched build), and any other functional is a single point on its structures, strained to its own lattice but for HSE06 and r²SCAN+rVV10. On the cases calculated so far, the main method missed its check against published measurements, most of them taken from abstracts or at second hand: against solutes' measured enthalpies of segregation to elements' surfaces, the sign was right in 63 of 69. The size was off by 85% (0.33 eV) at the median of 30, and typically 1.7 times the measured one, and the order was right in 87% of the pairs whose measurements differ by over 30%."], "members": [{"member": "Cu", "r2SCAN": -0.24, "PBEsol": -0.25, "RPBE": -0.08, "r2SCAN+rVV10": -0.29}, {"member": "Rh", "r2SCAN": -0.08, "PBEsol": -0.17, "RPBE": -0.02, "r2SCAN+rVV10": -0.17}, {"member": "Ir", "r2SCAN": -0.04, "PBEsol": -0.13, "RPBE": 0.0, "r2SCAN+rVV10": -0.15}], "agreement": {"margin": 0.03, "all methods": {"on_each_member's_sign": {"agree": 1, "disagree": 0, "too_close_to_tell": 2}, "on_each_pair's_order": {"agree": 2, "disagree": 0, "too_close_to_tell": 1}}, "PBEsol against r2SCAN": {"on_each_member's_sign": {"agree": 3, "disagree": 0}, "on_each_pair's_order": {"agree": 3, "disagree": 0}, "mean_difference": -0.0633, "mean_absolute_difference_as_percent_of_the_mean_size": 52.8, "mean_absolute_difference_in_changes_between_members_as_percent_of_their_mean_size": 40.0}, "RPBE against r2SCAN": {"on_each_member's_sign": {"agree": 1, "disagree": 0, "too_close_to_tell": 2}, "on_each_pair's_order": {"agree": 2, "disagree": 0, "too_close_to_tell": 1}, "mean_difference": 0.0867, "mean_absolute_difference_as_percent_of_the_mean_size": 72.2, "mean_absolute_difference_in_changes_between_members_as_percent_of_their_mean_size": 60.0}, "r2SCAN+rVV10 against r2SCAN": {"on_each_member's_sign": {"agree": 3, "disagree": 0}, "on_each_pair's_order": {"agree": 2, "disagree": 0, "too_close_to_tell": 1}, "mean_difference": -0.0833, "mean_absolute_difference_as_percent_of_the_mean_size": 69.4, "mean_absolute_difference_in_changes_between_members_as_percent_of_their_mean_size": 30.0}}}, {"quantity": "the change in the peak of the rigid traction, in per cent", "methods_and_checks": ["The work of separation is the energy to part the crystal at a cut, per unit area, and so is the sum of the two new faces' energies. The rigid one moves the two sides apart with no atom relaxed, and the traction is its slope with the opening. The relaxed work's change for each guest is the guest's energy on the new face less that in the crystal, which is the segregation energy in Rice and Wang's theory of embrittlement. A negative one weakens the crystal. The number of guests is fixed, as in a fast fracture, and every cell is neutral. r²SCAN relaxed a member in VASP 6.6.1 (a patched build), and any other functional is a single point on its structures, strained to its own lattice but for HSE06 and r²SCAN+rVV10. On the cases calculated so far, the main method missed its check against published measurements, most of them taken from abstracts or at second hand: against solutes' measured enthalpies of segregation to elements' surfaces, the sign was right in 63 of 69. The size was off by 85% (0.33 eV) at the median of 30, and typically 1.7 times the measured one, and the order was right in 87% of the pairs whose measurements differ by over 30%."], "members": [{"member": "Cu", "r2SCAN": -2.4, "PBEsol": -4.6, "RPBE": -1.6, "r2SCAN+rVV10": -3.0}, {"member": "Rh", "r2SCAN": -0.7, "PBEsol": -3.8, "RPBE": -1.6, "r2SCAN+rVV10": -1.5}, {"member": "Ir", "r2SCAN": -2.4, "PBEsol": -4.5, "RPBE": -3.2, "r2SCAN+rVV10": -2.9}], "agreement": {"margin": 1.0, "all methods": {"on_each_member's_sign": {"agree": 2, "disagree": 0, "too_close_to_tell": 1}, "on_each_pair's_order": {"agree": 0, "disagree": 0, "too_close_to_tell": 3}}, "PBEsol against r2SCAN": {"on_each_member's_sign": {"agree": 2, "disagree": 0, "too_close_to_tell": 1}, "on_each_pair's_order": {"agree": 0, "disagree": 0, "too_close_to_tell": 3}, "mean_difference": -2.47, "mean_absolute_difference_as_percent_of_the_mean_size": 134.5, "mean_absolute_difference_in_changes_between_members_as_percent_of_their_mean_size": 58.8}, "RPBE against r2SCAN": {"on_each_member's_sign": {"agree": 2, "disagree": 0, "too_close_to_tell": 1}, "on_each_pair's_order": {"agree": 1, "disagree": 0, "too_close_to_tell": 2}, "mean_difference": -0.3, "mean_absolute_difference_as_percent_of_the_mean_size": 45.5, "mean_absolute_difference_in_changes_between_members_as_percent_of_their_mean_size": 100.0}, "r2SCAN+rVV10 against r2SCAN": {"on_each_member's_sign": {"agree": 2, "disagree": 0, "too_close_to_tell": 1}, "on_each_pair's_order": {"agree": 2, "disagree": 0, "too_close_to_tell": 1}, "mean_difference": -0.633, "mean_absolute_difference_as_percent_of_the_mean_size": 34.5, "mean_absolute_difference_in_changes_between_members_as_percent_of_their_mean_size": 17.6}}}]}